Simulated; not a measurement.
{"material": "P4/mmm NbRu(101) on F-43m ZnTe(100)", "family": "metals on semiconductors and insulators", "design": {"substrate": "ZnTe", "film": "NbRu", "fit": 1}, "method": "One abrupt interface between two stoichiometric slabs in vacuum, at 0 K, with the film strained to the substrate. Indices are on the axes of each space group's standard setting. Each crystal was relaxed beforehand in r²SCAN+rVV10 in VASP. The learned potential PET-MAD ranked its faces and endings, and with D3 chose the arrangement, and but for magnetic metals and some other magnets set the film's thinning and inner displacements and each slab's far face, which DFT holds as they are. r²SCAN+rVV10 in our DFT code (PAW, 480 eV, dipole correction) relaxed up to 6 Å on each side of the interface, and the same atoms of each slab alone, for up to three pairs of endings. The values are those of the pair with the highest work of separation less the cost of its two cuts, which is the potential's less what the bare slabs gain in DFT. Band edges are those of the unstrained bulk crystals in HSE06, plus any spin–orbit shift from r²SCAN in VASP, lined up by the atoms' potentials in each slab's middle, and followed to the interface along any field there.", "check_against_measurements": {"summary": "The barriers were compared with published measurements on 249 pairs, whatever face was measured and with a pair's two barriers related by its measured gap, and were 0.45 eV off for electrons and 0.53 for holes (root mean square), with the largest misses on wide gaps. Their differences between two substrates under one metal beat predicting none, though for electrons only narrowly without the gaps of over 5 eV, but those between two metals on one substrate didn't: they were 0.44 eV off against 0.38, though 70% of those measured at 0.2 eV or more had the right sign. The works were compared with those of 62 pairs, mostly from liquid drops on ceramics or glass and then raised by 28% (the median by which the solid metals' calculated surface energies exceed their liquids' measured surface tensions), and were 0.76 J/m² too high on average, most of all on nitrides, SiC and diamond, and their differences were worse than predicting none (1.04 against 0.54 J/m²). The dipole is unchecked. Where two metals' barriers were calculated to differ by 0.65 eV or more, the measured difference was typically a third of that, so a ranking of metals is the calculation's, and may not hold in real contacts. The 25 electron barriers that were calculated at 0.6 eV or less, with 1.5 eV or more for holes, were 0.5 eV too low on average. About a fifth of the library was added after this comparison: most of its magnets, ordered alloys and semimetals, every crystal of over 24 atoms, and those with Pr, Nd or a noble gas. Eleven electron barriers with those metals, seven of them Cr's, were then 0.77 eV off, or 0.43 without Cr on BN, which was 2.2 eV too low. Three more were stopped unfinished.", "properties": {"electron barrier": {"bar": "missed, with an error in a change of substrate of 0.63 eV, against a bar of 0.40 and 1.31 for predicting no change", "least_change_taken_as_resolved": "0.65 eV"}, "hole barrier": {"bar": "missed, with an error in a change of substrate of 0.80 eV, against a bar of 0.40 and 1.71 for predicting no change", "least_change_taken_as_resolved": "0.8 eV"}}, "failed": {"a barrier's change between two metals on one substrate": "an error of 0.44 eV, against a bar of 0.40 and 0.38 for predicting no change", "work of separation": "an error in a change of 1.04 J/m², against a bar of 0.45 and 0.54 for predicting no change"}}, "known_limit": "Against measurements of liquid metals on crystals with a gap, this method's works of separation did worse than predicting no change. They are those of ideal, clean faces, and can be many times the measured ones, above all on diamond, SiC and nitrides. Our DFT code often warns that a k-mesh, which is shifted off Γ, lacks the crystal's symmetry. For 107 bulk crystals with that warning, the HSE06 gaps were within 0.1 eV of VASP's. Its effect on the slabs is untested.", "warnings": ["ZnTe's bare levels, and so the dipole, are those of its partly filled plane, and may be far from a real surface's.", "Nothing tests whether the two crystals would react, or whether this interface could be grown. Other faces, endings or oxygen contents can give very different values."], "caution": "Some of these results are doubtful; see the notes after them.", "substrate": {"formula": "ZnTe", "space_group": "F-43m", "lattice_lengths_A": [6.085, 6.085, 6.085], "face": "(100)", "cells_in_the_ending": 2, "outer_planes_before_relaxing": "Zn, Te₂ at 1.5 Å", "hse06_gap_eV": 2.03, "r2scan_rvv10_gap_without_spin_orbit_coupling_eV": 1.83, "spin_orbit_coupling_included": true, "bare_ionisation_energy_eV": 5.19, "bare_electron_affinity_eV": 3.15}, "film": {"formula": "NbRu", "space_group": "P4/mmm", "lattice_lengths_A": [3.039, 3.039, 3.399], "face": "(101)", "cells_in_the_ending": 1, "outer_planes_before_relaxing": "NbRu, NbRu at 2.3 Å", "note": "The lattice lengths are the unstrained crystal's, and the bare levels the strained film's.", "bare_work_function_eV": 4.51}, "fit": "8 cells of NbRu(101) on 6 of ZnTe(100), with [010] along [001], in 111.1 Å² and 168 atoms; the film is strained by +0.1% and +0.1% in the plane and −0.1% along its normal", "values": {"electron_barrier_eV": 0.68, "hole_barrier_eV": 1.35, "work_of_separation_J_per_m2": 1.76, "shortest_distance_across_A": 2.44, "interface_dipole_eV": 0.67}, "standard_errors": {"work_of_separation_J_per_m2": 0.1, "electron_barrier_eV": 0.43, "hole_barrier_eV": 0.43, "interface_dipole_eV": 0.92, "shortest_distance_across_A": 0.09}, "definitions": {"electron_barrier_eV": "The substrate's conduction edge less the Fermi level.", "hole_barrier_eV": "The Fermi level less the substrate's valence edge.", "work_of_separation_J_per_m2": "The energy to part the interface into two relaxed slabs, with the film still strained.", "shortest_distance_across_A": "The shortest distance between an atom of the substrate and one of the film.", "interface_dipole_eV": "How far joining raises the film's levels against the substrate's, from where a common vacuum level puts them.", "standard_errors": "Rough allowances for tied endings, a field in a slab, charge in r²SCAN's bands or a semimetal's gap on the k-mesh. They aren't statistical, and leave out the method's own error."}, "search": ["the learned potential PET-MAD, with D3's dispersion, relaxed 32 placings of 2 pairs of endings, and has a work of separation of 1.96 J/m² for this one", "ZnTe(100) is made neutral by a partly filled outer plane, and ends, before relaxing and in 2 cells of its face, in Zn, Te₂ at 1.5 Å", "NbRu ends, before relaxing and in one cell of its face, in NbRu, NbRu at 2.3 Å"], "other_endings": ["in the same DFT with ZnTe ending in Te, Zn₂ at 1.5 Å, which ranks 0.02 J/m² behind: electron barrier 1.54 eV, hole barrier 0.49 eV, dipole −1.17 eV and work of separation 1.97 J/m² (its joined cell's furthest atom, of Te, moved 1.22 Å; less sure, for a rearranged joined cell)", "another pair of endings ties with the first, in this ranking or in the potential's alone, so its values could have come first"], "bonding": "shortest distance across 2.44 Å (Ru–Zn, the film's atom first); contacts within 1.17 times their covalent radii and 0.7 Å of both atoms' shortest: Ru–Zn 4.5 per nm² at 2.44–2.69 Å, Ru–Te 5.4 per nm² at 2.62–3.16 Å, Nb–Zn 6.3 per nm² at 2.75–3.16 Å, Nb–Te 9.9 per nm² at 2.86–3.10 Å", "structure": {"cell_A": [[4.303, 4.303, 0.0], [-12.909, 12.909, 0.0], [0.0, 0.0, 43.2]], "symbols": "Zn Te Te Zn Zn Te Te Zn Zn Te Te Zn Zn Te Te Zn Zn Te Te Zn Zn Te Te Zn Zn Te Te Zn Zn Te Te Zn Zn Te Te Zn Zn Te Te Zn Zn Te Te Zn Zn Te Te Zn Zn Te Te Zn Zn Te Te Zn Zn Te Te Zn Zn Te Te Zn Zn Te Te Zn Zn Te Te Zn Nb Ru Nb Ru Nb Ru Nb Ru Nb Ru Nb Ru Nb Ru Nb Ru Nb Ru Nb Ru Nb Ru Nb Ru Nb Ru Nb Ru Nb Ru Nb Ru Nb Ru Nb Ru Nb Ru Nb Ru Nb Ru Nb Ru Nb Ru Nb Ru Nb Ru Nb Ru Nb Ru Nb Ru Nb Ru Nb Ru Nb Ru Nb Ru Nb Ru Nb Ru Nb Ru Nb Ru Nb Ru Nb Ru Nb Ru Nb Ru Nb Ru Nb Ru Nb Ru Nb Ru Nb Ru Nb Ru Nb Ru Nb Ru", "substrate_atoms": 72, "positions_from_the_learned_potential_A": [[-4.31, 4.31, 7.04], [0.0, 6.18, 7.08], [0.0, 2.44, 7.09], [-2.15, 6.45, 8.67], [-2.15, 2.15, 8.68], [-2.16, 4.3, 10.21], [2.17, 4.3, 10.21], [-4.3, 4.3, 11.74], [-0.0, 4.3, 11.74], [-0.0, 6.45, 13.26], [-0.0, 2.15, 13.26], [-2.15, 6.45, 14.78], [-2.15, 2.15, 14.78], [-2.15, 4.3, 16.3], [2.15, 4.3, 16.3], [-4.3, 4.3, 17.82], [-0.0, 4.3, 17.82], [-0.1, 6.45, 19.37], [0.0, 2.15, 19.35], [-1.89, 6.32, 21.45], [2.11, 6.13, 20.68], [-2.71, 3.38, 22.8], [2.29, 4.05, 22.36], [-0.37, 5.14, 22.96], [-8.61, 8.61, 7.04], [-4.3, 10.48, 7.08], [-4.3, 6.74, 7.09], [-6.45, 10.76, 8.67], [-6.45, 6.46, 8.68], [-6.47, 8.61, 10.21], [-2.14, 8.61, 10.21], [-8.61, 8.61, 11.74], [-4.3, 8.61, 11.74], [-4.3, 10.76, 13.26], [-4.3, 6.45, 13.26], [-6.45, 10.76, 14.78], [-6.45, 6.45, 14.78], [-6.45, 8.61, 16.3], [-2.15, 8.61, 16.3], [-8.61, 8.61, 17.82], [-4.3, 8.61, 17.82], [-4.35, 10.79, 19.34], [-4.09, 6.44, 19.42], [-6.53, 10.77, 20.79], [-6.4, 6.54, 20.58], [-6.28, 8.62, 22.32], [-2.09, 9.05, 22.57], [-4.15, 6.7, 22.64], [-0.0, 0.01, 7.04], [-8.6, 14.78, 7.08], [-8.6, 11.05, 7.09], [-10.75, 15.06, 8.67], [-10.76, 10.76, 8.68], [-10.77, 12.91, 10.21], [-6.44, 12.91, 10.21], [0.0, 0.0, 11.74], [-8.61, 12.91, 11.74], [-8.61, 15.06, 13.26], [-8.61, 10.76, 13.26], [2.15, 2.15, 14.78], [-10.76, 10.76, 14.78], [-10.76, 12.91, 16.3], [-6.45, 12.91, 16.3], [0.0, 0.0, 17.82], [-8.61, 12.91, 17.82], [-8.53, 15.06, 19.34], [-8.71, 10.76, 19.38], [-10.7, 14.95, 20.71], [-10.82, 10.83, 21.05], [-10.76, 13.06, 22.53], [-6.88, 12.84, 22.41], [-8.87, 9.74, 22.98], [-9.92, 14.42, 36.16], [2.45, 4.18, 35.93], [1.37, 3.12, 33.86], [-8.84, 15.48, 33.94], [-9.98, 14.46, 31.62], [2.39, 4.24, 31.62], [1.31, 3.23, 29.27], [-8.92, 15.54, 29.48], [-10.27, 14.86, 27.12], [2.07, 4.78, 26.92], [1.02, 3.62, 24.87], [-9.24, 15.95, 24.99], [-6.7, 11.19, 36.16], [-7.23, 13.86, 35.93], [-8.32, 12.8, 33.86], [-5.62, 12.25, 33.94], [-6.75, 11.23, 31.62], [-7.29, 13.92, 31.62], [-8.46, 12.87, 29.27], [-5.65, 12.33, 29.51], [-7.02, 11.78, 27.22], [-7.64, 14.37, 26.9], [-8.71, 13.28, 24.59], [-5.94, 12.76, 25.01], [-3.47, 7.96, 36.16], [-4.0, 10.63, 35.93], [-5.09, 9.57, 33.86], [-2.39, 9.02, 33.94], [-3.53, 8.0, 31.62], [-4.06, 10.69, 31.62], [-5.16, 9.67, 29.28], [-2.45, 9.1, 29.48], [-3.76, 8.45, 27.13], [-4.39, 11.21, 27.01], [-5.46, 10.15, 24.77], [-2.86, 9.69, 25.03], [-0.24, 4.74, 36.16], [-0.78, 7.41, 35.93], [-1.86, 6.35, 33.86], [0.84, 5.8, 33.94], [-0.3, 4.78, 31.62], [-0.84, 7.47, 31.62], [-1.98, 6.42, 29.25], [0.82, 5.87, 29.51], [-0.54, 5.34, 27.21], [-1.17, 8.0, 26.86], [-2.17, 6.88, 24.55], [0.48, 6.43, 25.03], [-12.08, 12.27, 36.16], [0.3, 2.03, 35.93], [-0.79, 0.97, 33.86], [-11.0, 13.33, 33.94], [-12.13, 12.31, 31.62], [0.24, 2.09, 31.62], [-0.85, 1.07, 29.28], [-11.08, 13.4, 29.48], [-12.48, 12.72, 27.11], [-0.09, 2.57, 27.01], [-1.15, 1.49, 24.66], [-11.51, 13.89, 25.0], [-8.85, 9.04, 36.16], [-9.38, 11.71, 35.93], [-10.47, 10.65, 33.86], [-7.77, 10.1, 33.94], [-8.91, 9.08, 31.62], [-9.44, 11.77, 31.62], [-10.6, 10.72, 29.26], [-7.8, 10.17, 29.51], [-9.17, 9.61, 27.21], [-9.86, 12.27, 26.89], [-10.86, 11.14, 24.73], [-8.16, 10.71, 25.11], [-5.62, 5.81, 36.16], [-6.15, 8.48, 35.93], [-7.24, 7.42, 33.86], [-4.54, 6.87, 33.94], [-5.68, 5.85, 31.62], [-6.22, 8.54, 31.62], [-7.32, 7.51, 29.28], [-4.6, 6.95, 29.48], [-5.9, 6.31, 27.15], [-6.53, 9.09, 26.98], [-7.57, 7.98, 24.85], [-4.95, 7.51, 25.05], [-2.39, 2.59, 36.16], [-2.93, 5.26, 35.93], [-4.01, 4.2, 33.86], [-1.31, 3.65, 33.94], [-2.45, 2.63, 31.62], [-2.99, 5.31, 31.62], [-4.14, 4.28, 29.26], [-1.34, 3.73, 29.51], [-2.7, 3.18, 27.22], [-3.28, 5.84, 26.87], [-4.37, 4.76, 24.61], [-1.61, 4.19, 25.09]], "relaxed_positions_A": [[-4.31, 4.31, 7.04], [0.0, 6.18, 7.08], [0.0, 2.44, 7.09], [-2.15, 6.45, 8.67], [-2.15, 2.15, 8.68], [-2.16, 4.3, 10.21], [2.17, 4.3, 10.21], [-4.3, 4.3, 11.74], [0.0, 4.3, 11.74], [0.0, 6.45, 13.26], [0.0, 2.15, 13.26], [-2.15, 6.45, 14.78], [-2.15, 2.15, 14.78], [-2.15, 4.3, 16.3], [2.15, 4.3, 16.3], [-4.3, 4.3, 17.82], [0.0, 4.3, 17.82], [-0.11, 6.45, 19.36], [-0.02, 2.14, 19.34], [-1.97, 6.31, 21.47], [2.09, 6.06, 20.7], [-2.71, 3.28, 22.86], [2.26, 3.99, 22.36], [-0.44, 5.11, 22.98], [-8.61, 8.61, 7.04], [-4.3, 10.48, 7.08], [-4.3, 6.74, 7.09], [-6.45, 10.76, 8.67], [-6.45, 6.46, 8.68], [-6.47, 8.61, 10.21], [-2.14, 8.61, 10.21], [-8.61, 8.61, 11.74], [-4.3, 8.61, 11.74], [-4.3, 10.76, 13.26], [-4.3, 6.45, 13.26], [-6.45, 10.76, 14.78], [-6.45, 6.45, 14.78], [-6.45, 8.61, 16.3], [-2.15, 8.61, 16.3], [-8.61, 8.61, 17.82], [-4.3, 8.61, 17.82], [-4.32, 10.78, 19.31], [-4.1, 6.45, 19.39], [-6.5, 10.79, 20.76], [-6.38, 6.54, 20.61], [-6.35, 8.64, 22.25], [-2.08, 9.03, 22.59], [-4.22, 6.67, 22.69], [-0.0, 0.01, 7.04], [-8.6, 14.78, 7.08], [-8.6, 11.05, 7.09], [-10.75, 15.06, 8.67], [-10.76, 10.76, 8.68], [-10.77, 12.91, 10.21], [-6.44, 12.91, 10.21], [0.0, 0.0, 11.74], [-8.61, 12.91, 11.74], [-8.61, 15.06, 13.26], [-8.61, 10.76, 13.26], [2.15, 2.15, 14.78], [-10.76, 10.76, 14.78], [-10.76, 12.91, 16.3], [-6.45, 12.91, 16.3], [0.0, 0.0, 17.82], [-8.61, 12.91, 17.82], [-8.52, 15.05, 19.33], [-8.71, 10.77, 19.36], [-10.71, 14.89, 20.72], [-10.8, 10.78, 21.09], [-10.77, 13.03, 22.56], [-6.91, 12.81, 22.43], [-8.88, 9.66, 23.01], [-9.82, 14.45, 36.18], [2.55, 4.21, 35.95], [1.47, 3.15, 33.88], [-8.74, 15.51, 33.96], [-9.88, 14.49, 31.64], [2.49, 4.27, 31.64], [1.36, 3.26, 29.26], [-8.85, 15.59, 29.53], [-10.27, 14.86, 27.18], [2.02, 4.78, 26.96], [1.01, 3.58, 24.91], [-9.24, 15.93, 25.01], [-6.6, 11.22, 36.18], [-7.13, 13.89, 35.95], [-8.21, 12.83, 33.88], [-5.51, 12.28, 33.96], [-6.65, 11.26, 31.64], [-7.19, 13.95, 31.64], [-8.37, 12.94, 29.28], [-5.59, 12.37, 29.56], [-7.04, 11.74, 27.26], [-7.63, 14.37, 26.93], [-8.73, 13.23, 24.64], [-5.96, 12.75, 24.98], [-3.37, 7.99, 36.18], [-3.9, 10.66, 35.95], [-4.99, 9.6, 33.88], [-2.29, 9.05, 33.96], [-3.42, 8.03, 31.64], [-3.96, 10.72, 31.64], [-5.1, 9.71, 29.28], [-2.38, 9.15, 29.54], [-3.77, 8.42, 27.18], [-4.41, 11.21, 27.01], [-5.48, 10.11, 24.81], [-2.9, 9.68, 25.04], [-0.14, 4.77, 36.18], [-0.67, 7.44, 35.95], [-1.76, 6.38, 33.88], [0.94, 5.83, 33.96], [-0.2, 4.81, 31.64], [-0.74, 7.5, 31.64], [-1.89, 6.51, 29.28], [0.86, 5.92, 29.56], [-0.6, 5.28, 27.27], [-1.16, 7.95, 26.9], [-2.2, 6.84, 24.58], [0.47, 6.39, 25.0], [-11.97, 12.3, 36.18], [0.4, 2.06, 35.95], [-0.68, 1.0, 33.88], [-10.89, 13.36, 33.96], [-12.03, 12.34, 31.64], [0.34, 2.12, 31.64], [-0.79, 1.11, 29.27], [-11.0, 13.44, 29.55], [-12.47, 12.71, 27.18], [-0.11, 2.56, 27.02], [-1.16, 1.43, 24.76], [-11.53, 13.88, 25.0], [-8.75, 9.07, 36.18], [-9.28, 11.74, 35.95], [-10.36, 10.68, 33.88], [-7.67, 10.13, 33.96], [-8.8, 9.11, 31.64], [-9.34, 11.8, 31.64], [-10.51, 10.79, 29.27], [-7.75, 10.22, 29.55], [-9.18, 9.56, 27.26], [-9.82, 12.27, 26.91], [-10.86, 11.1, 24.79], [-8.14, 10.66, 25.11], [-5.52, 5.84, 36.18], [-6.05, 8.51, 35.95], [-7.14, 7.45, 33.88], [-4.44, 6.9, 33.96], [-5.58, 5.88, 31.64], [-6.11, 8.57, 31.64], [-7.25, 7.56, 29.27], [-4.53, 7.0, 29.53], [-5.91, 6.27, 27.18], [-6.54, 9.07, 27.02], [-7.57, 7.95, 24.88], [-5.0, 7.51, 25.09], [-2.29, 2.62, 36.18], [-2.82, 5.29, 35.95], [-3.91, 4.22, 33.88], [-1.21, 3.68, 33.96], [-2.35, 2.65, 31.64], [-2.89, 5.34, 31.64], [-4.05, 4.35, 29.27], [-1.29, 3.77, 29.55], [-2.76, 3.13, 27.26], [-3.29, 5.8, 26.9], [-4.39, 4.75, 24.65], [-1.63, 4.15, 25.08]], "largest_force_eV_per_A": 0.066}, "notes_on_the_results": {"warnings": ["The joined cell has rearranged, moving an atom of Zn in ZnTe by 3.4 Å, and another search could end elsewhere.", "Alone, the slab of ZnTe has rearranged, moving an atom of Zn by 1.4 Å. Its bare levels are that slab's, and the work is measured against it."]}, "run_times": ["structure search with the learned potential PET-MAD and D3 (168 atoms): 366 s on 16 vCPUs (AMD EPYC).", "r²SCAN+rVV10 potentials and edges of a bulk crystal in our DFT code (2 atoms): 4 s on 16 vCPUs (AMD EPYC).", "HSE06 band edges of a bulk crystal in our DFT code (2 atoms): 26 s on 16 vCPUs (Intel Xeon).", "r²SCAN+rVV10 relaxation of a slab in our DFT code, 5 runs (72 to 168 atoms): 170 to 2,012 s each on 16 vCPUs (AMD EPYC, Intel Xeon).", "r²SCAN+rVV10 single point of a slab in our DFT code, 2 runs (168 atoms): 259 to 447 s each on 60 vCPUs (AMD EPYC).", "r²SCAN+rVV10 single point of a slab in our DFT code, 3 runs (72 to 96 atoms): 104 to 121 s each on 16 vCPUs (AMD EPYC, Intel Xeon)."]}